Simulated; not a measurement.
{"series": "Adsorption of CoCp2 on layered materials", "what_changes": "the material", "about": "These values are gathered from the members' own records, and the series may have further members that aren't given here. A pair of members is compared in the methods that have both. The methods disagree on it if two put it in opposite orders, each by more than any stated margin, and it's otherwise too close to tell if one is within that margin. Signs are counted likewise. A percentage is null where the mean size is within the margin. Agreement between methods doesn't show that they're right.", "quantities": [{"quantity": "adsorption energy, in eV", "methods_and_checks": ["Plane-wave PAW DFT, with one adsorbate in a periodic slab's cell. A learned potential proposed the poses, r²SCAN+rVV10 relaxed the best, and the other functionals took its lowest structure, which they relaxed again on metals and left as it was elsewhere, so another form may be lower in them. Each value is for the lowest structure found in which the adsorbate stays whole, counted from the clean slab and the free adsorbate, and is negative for binding. A member that reacted in every start, or in effect in its lowest structure, is missing. Reactions weren't searched for and no barrier was calculated, so a member with no remark on a lower product may be only metastable too. Members can also differ in their cell, as each one's coverage shows, and unlike surfaces in their slab's thickness and in how fully they're ended."], "members": [{"member": "a free sheet of graphene", "note": "0.8 per nm²; no bond to the surface; its class is unchecked against measurements", "r²SCAN+rVV10": -0.57, "rev-vdW-DF2": -0.62, "RPBE-D3": -0.63}, {"member": "a free monolayer of h-BN", "note": "0.7 per nm²; no bond to the surface; its class is unchecked against measurements", "r²SCAN+rVV10": -0.45, "rev-vdW-DF2": -0.41, "RPBE-D3": -0.36, "HSE06-D3": -0.45, "ωB97M-V": -0.53}, {"member": "a free monolayer of MoS₂", "note": "0.7 per nm²; no bond to the surface; its class is unchecked against measurements; its own record has a doubt", "r²SCAN+rVV10": -0.71, "rev-vdW-DF2": -0.74, "RPBE-D3": -0.77, "HSE06-D3": -0.66}, {"member": "a free monolayer of WS₂", "note": "0.7 per nm²; no bond to the surface; its class is unchecked against measurements; its own record has a doubt", "r²SCAN+rVV10": -0.57, "rev-vdW-DF2": -0.59, "RPBE-D3": -0.58, "HSE06-D3": -0.67}, {"member": "a free monolayer of WSe₂", "note": "0.7 per nm²; no bond to the surface; its class is unchecked against measurements; its own record has a doubt", "r²SCAN+rVV10": -0.5, "rev-vdW-DF2": -0.5, "RPBE-D3": -0.6, "HSE06-D3": -0.69}], "agreement": {"margin": 0.05, "all methods": {"on_each_member's_sign": {"agree": 5, "disagree": 0}, "on_each_pair's_order": {"agree": 4, "disagree": 0, "too_close_to_tell": 6}}, "rev-vdW-DF2 against r²SCAN+rVV10": {"on_each_member's_sign": {"agree": 5, "disagree": 0}, "on_each_pair's_order": {"agree": 8, "disagree": 0, "too_close_to_tell": 2}, "mean_difference": -0.012, "mean_absolute_difference_as_percent_of_the_mean_size": 5.0, "mean_absolute_difference_in_changes_between_members_as_percent_of_their_mean_size": 35.6}, "RPBE-D3 against r²SCAN+rVV10": {"on_each_member's_sign": {"agree": 5, "disagree": 0}, "on_each_pair's_order": {"agree": 6, "disagree": 0, "too_close_to_tell": 4}, "mean_difference": -0.028, "mean_absolute_difference_as_percent_of_the_mean_size": 11.4, "mean_absolute_difference_in_changes_between_members_as_percent_of_their_mean_size": 72.9}, "HSE06-D3 against r²SCAN+rVV10": {"on_each_member's_sign": {"agree": 4, "disagree": 0}, "on_each_pair's_order": {"agree": 2, "disagree": 0, "too_close_to_tell": 4}, "mean_difference": -0.06, "mean_absolute_difference_as_percent_of_the_mean_size": 15.2, "mean_absolute_difference_in_changes_between_members_as_percent_of_their_mean_size": 96.5}}}]}